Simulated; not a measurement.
{"material": "Fm-3m ThN(100) on Fm-3m PbS(100)", "family": "metals on semiconductors and insulators", "design": {"substrate": "PbS", "film": "ThN", "fit": 1}, "method": "One abrupt interface between two stoichiometric slabs in vacuum, at 0 K, with the film strained to the substrate. Indices are on the axes of each space group's standard setting. Each crystal was relaxed beforehand in r²SCAN+rVV10 in VASP. The learned potential PET-MAD ranked its faces and endings, and with D3 chose the arrangement, and but for magnetic metals and some other magnets set the film's thinning and inner displacements and each slab's far face, which DFT holds as they are. r²SCAN+rVV10 in our DFT code (PAW, 480 eV, dipole correction) relaxed up to 6 Å on each side of the interface, and the same atoms of each slab alone, for up to three pairs of endings. The values are those of the pair with the highest work of separation less the cost of its two cuts, which is the potential's less what the bare slabs gain in DFT. Band edges are those of the unstrained bulk crystals in HSE06, plus any spin–orbit shift, lined up by the atoms' potentials in each slab's middle, and followed to the interface along any field there. The spin–orbit shifts of PbS are HSE06's own, on that build. They're how far the whole zone's edges move, against the mean potential, when the coupling is turned on.", "check_against_measurements": {"summary": "The barriers were compared with published measurements on 249 pairs, whatever face was measured and with a pair's two barriers related by its measured gap, and were 0.45 eV off for electrons and 0.53 for holes (root mean square), with the largest misses on wide gaps. Their differences between two substrates under one metal beat predicting none, though for electrons only narrowly without the gaps of over 5 eV, but those between two metals on one substrate didn't: they were 0.44 eV off against 0.38, though 70% of those measured at 0.2 eV or more had the right sign. The works were compared with those of 62 pairs, mostly from liquid drops on ceramics or glass and then raised by 28% (the median by which the solid metals' calculated surface energies exceed their liquids' measured surface tensions), and were 0.76 J/m² too high on average, most of all on nitrides, SiC and diamond, and their differences were worse than predicting none (1.04 against 0.54 J/m²). The dipole is unchecked. Where two metals' barriers were calculated to differ by 0.65 eV or more, the measured difference was typically a third of that, so a ranking of metals is the calculation's, and may not hold in real contacts. The 25 electron barriers that were calculated at 0.6 eV or less, with 1.5 eV or more for holes, were 0.5 eV too low on average. About a fifth of the library was added after this comparison: most of its magnets, ordered alloys and semimetals, every crystal of over 24 atoms, and those with Pr, Nd or a noble gas. Eleven electron barriers with those metals, seven of them Cr's, were then 0.77 eV off, or 0.43 without Cr on BN, which was 2.2 eV too low. Three more were stopped unfinished.", "properties": {"electron barrier": {"bar": "missed, with an error in a change of substrate of 0.63 eV, against a bar of 0.40 and 1.31 for predicting no change", "least_change_taken_as_resolved": "0.65 eV"}, "hole barrier": {"bar": "missed, with an error in a change of substrate of 0.80 eV, against a bar of 0.40 and 1.71 for predicting no change", "least_change_taken_as_resolved": "0.8 eV"}}, "failed": {"a barrier's change between two metals on one substrate": "an error of 0.44 eV, against a bar of 0.40 and 0.38 for predicting no change", "work of separation": "an error in a change of 1.04 J/m², against a bar of 0.45 and 0.54 for predicting no change"}}, "known_limit": "Against measurements of liquid metals on crystals with a gap, this method's works of separation did worse than predicting no change. They are those of ideal, clean faces, and can be many times the measured ones, above all on diamond, SiC and nitrides. Our DFT code often warns that a k-mesh, which is shifted off Γ, lacks the crystal's symmetry. For 107 bulk crystals with that warning, the HSE06 gaps were within 0.1 eV of VASP's. Its effect on the slabs is untested.", "warnings": ["Nothing tests how far the two crystals would react in time, or whether this interface could be grown. Other faces, endings or oxygen contents can give very different values."], "caution": "Some of these results are doubtful; see the notes after them.", "substrate": {"formula": "PbS", "space_group": "Fm-3m", "lattice_lengths_A": [5.944, 5.944, 5.944], "face": "(100)", "cells_in_the_ending": 1, "outer_planes_before_relaxing": "PbS, PbS at 3.0 Å", "on_the_relaxed_bare_face": "each element's outermost atom lies at a depth of 0.0 Å for Pb and 0.0 Å for S", "hse06_gap_eV": 0.3, "r2scan_rvv10_gap_without_spin_orbit_coupling_eV": 0.59, "spin_orbit_coupling_included": true, "bare_ionisation_energy_eV": 4.4, "bare_electron_affinity_eV": 4.1}, "film": {"formula": "ThN", "space_group": "Fm-3m", "lattice_lengths_A": [5.16, 5.16, 5.16], "face": "(100)", "cells_in_the_ending": 1, "outer_planes_before_relaxing": "ThN, ThN at 2.6 Å", "on_the_relaxed_bare_face": "each element's outermost atom lies at a depth of 0.0 Å for N and 0.1 Å for Th", "note": "The lattice lengths are the unstrained crystal's, and the bare levels the strained film's.", "bare_work_function_eV": 2.35}, "fit": "5 cells of ThN(100) on 4 of PbS(100), with [031] along [011], in 70.7 Å² and 114 atoms; the film is strained by +3.0% and +3.0% in the plane and −1.8% along its normal", "values": {"electron_barrier_eV": null, "hole_barrier_eV": null, "work_of_separation_J_per_m2": 1.42, "shortest_distance_across_A": 2.85, "interface_dipole_eV": null}, "standard_errors": {"electron_barrier_eV": null, "hole_barrier_eV": null, "interface_dipole_eV": null}, "definitions": {"electron_barrier_eV": "The substrate's conduction edge less the Fermi level.", "hole_barrier_eV": "The Fermi level less the substrate's valence edge.", "work_of_separation_J_per_m2": "The energy to part the interface into two relaxed slabs, with the film still strained.", "shortest_distance_across_A": "The shortest distance between an atom of the substrate and one of the film.", "interface_dipole_eV": "How far joining raises the film's levels against the substrate's, from where a common vacuum level puts them.", "standard_errors": "Rough allowances for tied endings, a field in a slab, charge in r²SCAN's bands or a semimetal's gap on the k-mesh. They aren't statistical, and leave out the method's own error."}, "search": ["the learned potential PET-MAD, with D3's dispersion, relaxed 32 placings, and has a work of separation of 1.22 J/m² for this one", "PbS ends, before relaxing and in one cell of its face, in PbS, PbS at 3.0 Å", "ThN ends, before relaxing and in one cell of its face, in ThN, ThN at 2.6 Å"], "other_endings": [], "bonding": "shortest distance across 2.85 Å (Th–S, the film's atom first); contacts within 1.17 times their covalent radii and 0.7 Å of both atoms' shortest: Th–S 11.3 per nm² at 2.85–3.21 Å, Th–Pb 2.8 per nm² at 3.39–3.43 Å", "structure": {"cell_A": [[8.407, 0.0, 0.0], [0.0, 8.407, 0.0], [0.0, 0.0, 48.0]], "symbols": "Pb S Pb S Pb S Pb S Pb S Pb S Pb S Pb S Pb S Pb S Pb S Pb S Pb S Pb S Pb S Pb S Pb S Pb S Pb S Pb S Pb S Pb S Pb S Pb S Pb S Pb S Pb S Pb S Pb S Pb S Pb S Pb S Th N Th N Th N Th N Th N Th N Th N Th N Th N Th N Th N Th N Th N Th N Th N Th N Th N Th N Th N Th N Th N Th N Th N Th N Th N", "substrate_atoms": 64, "positions_from_the_learned_potential_A": [[2.11, 2.1, 7.02], [0.01, 0.01, 7.07], [0.0, 8.4, 9.85], [2.11, 2.1, 9.8], [2.1, 2.1, 12.96], [0.0, 0.0, 12.96], [0.0, 0.0, 15.93], [2.1, 2.1, 15.93], [2.1, 2.1, 18.9], [0.0, 0.0, 18.9], [0.0, 0.0, 21.87], [2.1, 2.1, 21.87], [2.06, 2.11, 24.85], [8.35, 0.07, 24.83], [6.41, 7.64, 27.66], [8.2, 2.36, 28.62], [2.11, 6.31, 7.02], [0.01, 4.21, 7.07], [0.0, 4.2, 9.85], [2.11, 6.3, 9.8], [2.1, 6.3, 12.96], [0.0, 4.2, 12.96], [0.0, 4.2, 15.93], [2.1, 6.3, 15.93], [2.1, 6.3, 18.9], [0.0, 4.2, 18.9], [0.0, 4.2, 21.87], [2.1, 6.3, 21.87], [2.11, 6.23, 24.94], [0.08, 4.23, 24.81], [6.47, 4.07, 27.25], [0.56, 6.98, 28.66], [6.31, 2.1, 7.02], [4.21, 0.01, 7.07], [4.21, 8.4, 9.85], [6.31, 2.1, 9.8], [6.3, 2.1, 12.96], [4.2, 0.0, 12.96], [4.2, 0.0, 15.93], [6.3, 2.1, 15.93], [6.3, 2.1, 18.9], [4.2, 0.0, 18.9], [4.2, 0.0, 21.87], [6.3, 2.1, 21.87], [6.28, 1.97, 24.72], [4.29, 0.02, 24.86], [2.19, 1.09, 27.92], [4.77, 2.5, 28.72], [6.31, 6.31, 7.02], [4.21, 4.21, 7.07], [4.21, 4.2, 9.85], [6.31, 6.3, 9.8], [6.3, 6.3, 12.96], [4.2, 4.2, 12.96], [4.2, 4.2, 15.93], [6.3, 6.3, 15.93], [6.3, 6.3, 18.9], [4.2, 4.2, 18.9], [4.2, 4.2, 21.87], [6.3, 6.3, 21.87], [6.28, 6.35, 24.68], [4.18, 4.27, 24.85], [2.13, 4.79, 27.95], [4.1, 6.39, 28.93], [4.42, 4.5, 40.98], [3.61, 2.15, 40.91], [3.58, 2.0, 38.51], [4.42, 4.54, 38.65], [4.42, 4.53, 36.05], [3.58, 2.01, 36.05], [3.61, 1.93, 33.58], [4.41, 4.53, 33.49], [4.39, 4.33, 30.91], [3.33, 2.26, 31.36], [6.1, 1.13, 40.98], [5.29, 7.2, 40.91], [5.26, 7.05, 38.51], [6.11, 1.18, 38.65], [6.1, 1.17, 36.05], [5.26, 7.05, 36.05], [5.27, 7.12, 33.51], [6.13, 1.21, 33.46], [6.4, 1.14, 30.74], [5.84, 7.36, 31.29], [1.06, 2.81, 40.98], [0.25, 0.47, 40.91], [0.22, 0.32, 38.51], [1.06, 2.86, 38.65], [1.06, 2.85, 36.05], [0.21, 0.33, 36.05], [0.21, 0.32, 33.61], [1.02, 2.86, 33.55], [1.15, 2.85, 31.02], [0.34, 0.53, 31.3], [2.74, 7.86, 40.98], [1.93, 5.52, 40.91], [1.9, 5.37, 38.51], [2.74, 7.9, 38.65], [2.74, 7.89, 36.05], [1.9, 5.37, 36.05], [1.92, 5.37, 33.61], [2.74, 7.87, 33.41], [2.44, 7.75, 30.85], [1.74, 5.42, 31.3], [7.78, 6.18, 40.98], [6.97, 3.83, 40.91], [6.94, 3.69, 38.51], [7.79, 6.22, 38.65], [7.78, 6.21, 36.05], [6.94, 3.69, 36.05], [6.89, 3.65, 33.6], [7.77, 6.17, 33.52], [7.7, 6.02, 31.01], [6.73, 3.86, 31.26]], "relaxed_positions_A": [[2.11, 2.1, 7.02], [0.01, 0.01, 7.07], [0.0, 8.4, 9.85], [2.11, 2.1, 9.8], [2.1, 2.1, 12.96], [0.0, 0.0, 12.96], [0.0, 0.0, 15.93], [2.1, 2.1, 15.93], [2.1, 2.1, 18.9], [0.0, 0.0, 18.9], [0.0, 0.0, 21.87], [2.1, 2.1, 21.87], [2.15, 2.12, 24.84], [8.46, 0.04, 24.66], [6.09, 8.1, 27.73], [7.38, 2.13, 28.41], [2.11, 6.31, 7.02], [0.01, 4.21, 7.07], [0.0, 4.2, 9.85], [2.11, 6.3, 9.8], [2.1, 6.3, 12.96], [0.0, 4.2, 12.96], [0.0, 4.2, 15.93], [2.1, 6.3, 15.93], [2.1, 6.3, 18.9], [0.0, 4.2, 18.9], [0.0, 4.2, 21.87], [2.1, 6.3, 21.87], [2.2, 6.37, 24.81], [-0.11, 4.19, 24.79], [5.59, 4.34, 27.39], [0.04, 6.81, 28.41], [6.31, 2.1, 7.02], [4.21, 0.01, 7.07], [4.21, 8.4, 9.85], [6.31, 2.1, 9.8], [6.3, 2.1, 12.96], [4.2, 0.0, 12.96], [4.2, 0.0, 15.93], [6.3, 2.1, 15.93], [6.3, 2.1, 18.9], [4.2, 0.0, 18.9], [4.2, 0.0, 21.87], [6.3, 2.1, 21.87], [6.45, 2.06, 24.7], [4.12, 0.0, 24.72], [1.48, 1.05, 27.87], [4.04, 2.52, 28.5], [6.31, 6.31, 7.02], [4.21, 4.21, 7.07], [4.21, 4.2, 9.85], [6.31, 6.3, 9.8], [6.3, 6.3, 12.96], [4.2, 4.2, 12.96], [4.2, 4.2, 15.93], [6.3, 6.3, 15.93], [6.3, 6.3, 18.9], [4.2, 4.2, 18.9], [4.2, 4.2, 21.87], [6.3, 6.3, 21.87], [6.42, 6.47, 24.74], [4.27, 4.25, 24.92], [1.49, 4.6, 27.65], [3.53, 6.23, 28.58], [3.66, 4.48, 40.92], [2.85, 2.14, 40.85], [2.82, 1.99, 38.45], [3.66, 4.52, 38.59], [3.65, 4.51, 35.99], [2.81, 1.99, 35.99], [2.81, 1.95, 33.48], [3.64, 4.49, 33.34], [3.6, 4.37, 30.77], [2.64, 2.1, 31.22], [5.34, 1.11, 40.92], [4.53, 7.18, 40.85], [4.5, 7.03, 38.45], [5.34, 1.16, 38.59], [5.33, 1.15, 35.99], [4.49, 7.03, 35.99], [4.48, 7.05, 33.46], [5.34, 1.17, 33.32], [5.4, 1.16, 30.75], [4.75, 7.31, 31.24], [0.29, 2.8, 40.92], [-0.52, 0.45, 40.85], [-0.55, 0.3, 38.45], [0.3, 2.84, 38.59], [0.29, 2.83, 35.99], [-0.55, 0.31, 35.99], [-0.55, 0.34, 33.48], [0.3, 2.84, 33.3], [0.35, 2.78, 30.82], [-0.47, 0.14, 31.19], [1.97, 7.84, 40.92], [1.16, 5.5, 40.85], [1.13, 5.35, 38.45], [1.98, 7.88, 38.59], [1.97, 7.88, 35.99], [1.13, 5.35, 35.99], [1.12, 5.33, 33.47], [1.96, 7.84, 33.28], [1.87, 7.73, 30.75], [1.21, 5.36, 31.18], [7.02, 6.16, 40.92], [6.21, 3.82, 40.85], [6.18, 3.67, 38.45], [7.02, 6.2, 38.59], [7.02, 6.19, 35.99], [6.18, 3.67, 35.99], [6.17, 3.66, 33.43], [7.01, 6.21, 33.33], [6.95, 6.28, 30.82], [6.0, 3.96, 31.13]], "largest_force_eV_per_A": 0.072}, "notes_on_the_results": {"warnings": ["Spin–orbit coupling may close or invert PbS's gap, so its edges may be out by a few tenths of an eV.", "The joined cell has rearranged, moving an atom of S in PbS by 3.2 Å, and another search could end elsewhere.", "The comparison with measurements had no search of the whole zone, and took every spin–orbit shift from r²SCAN, so it doesn't test how the edges of PbS are found here."], "why_null": "Values of electron_barrier_eV, hole_barrier_eV and interface_dipole_eV that aren't known to be sound are left out."}, "run_times": ["structure search with the learned potential PET-MAD and D3 (114 atoms): 139 s on 16 vCPUs (AMD EPYC).", "r²SCAN+rVV10 potentials and edges of a bulk crystal in our DFT code (2 atoms): 5 s on 16 vCPUs (AMD EPYC).", "HSE06 band edges of a bulk crystal in our DFT code (2 atoms): 8 s on 16 vCPUs (AMD EPYC).", "r²SCAN+rVV10 relaxation of a slab in our DFT code, 3 runs (50 to 114 atoms): 600 to 3,592 s each on 16 vCPUs (Intel Xeon).", "r²SCAN+rVV10 single point of a slab in our DFT code, 2 runs (50 to 114 atoms): 296 to 777 s each on 16 vCPUs (AMD EPYC, Intel Xeon).", "r²SCAN+rVV10 relaxation of a slab in our DFT code (64 atoms): 20 s on 16 vCPUs (AMD EPYC).", "r²SCAN+rVV10 single point of a slab in our DFT code (64 atoms): 45 s on 16 vCPUs (AMD EPYC).", "HSE06 band edges of PbS, at listed points and over the zone, in our DFT code (2 atoms): 9 s on 16 vCPUs (AMD EPYC).", "HSE06 band edges of PbS over the zone, without and with spin–orbit coupling, each started from r²SCAN, in our DFT code (2 atoms): 54 s on 16 vCPUs (Intel Xeon)."]}